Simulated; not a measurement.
{"series": "added HX (3.8 per nm², or 1/3 for each (1×1) cell of the unreconstructed face), on GaN(0001), with NH₂ on three in four of the top Ga atoms and NH₃ on the rest", "what_changes": "the halogen X", "about": "These values are gathered from the members' own records, and the series may have further members that aren't given here. A pair of members is compared in the methods that have both. The methods disagree on it if two put it in opposite orders, each by more than any stated margin, and it's otherwise too close to tell if one is within that margin. Signs are counted likewise. A percentage is null where the mean size is within the margin. Agreement between methods doesn't show that they're right.", "quantities": [{"quantity": "the mean energy of HX(g) → HX(surface, split or whole), in eV", "methods_and_checks": ["r²SCAN+rVV10, on the lowest structures that a search on learned potentials and DFT's relaxations found. A mean or a change counts from the starting surface. RPBE, rev-vdW-DF2 and HSE06 are single points on the r²SCAN+rVV10 structures and lattice, and of those only rev-vdW-DF2 has dispersion. The cell keeps the untreated lattice, so a modified layer can be strained. Energies have no zero-point, thermal or spin–orbit terms, and none is a barrier. These values haven't been checked against measurements."], "members": [{"member": "F", "note": "The added atoms lie on the surface, and break none of its back bonds. Still whole: 0 of the 4 HF. Formed, and still on the surface: 4 NH₃.", "r²SCAN+rVV10": -1.5, "RPBE": -1.41, "rev-vdW-DF2": -1.41, "HSE06": -1.39}, {"member": "Cl", "note": "Back bonds broken in the cell: 3. Added atoms that lie beneath a neighbour, other than H on N, O or a halogen: 0. Atoms other than H, N, O, S and halogens that lie over 1.2 Å from the starting places that they best match: 1 Ga (up to 4.8 Å; 1 lifted by over 1.5 Å, and at most 3.0). Still whole: 0 of the 4 HCl. New bonds to the starting surface's terminal groups aren't counted, though those can take part. Formed, and still on the surface: 2 NH₃ (1 bonded to an atom of the surface).", "r²SCAN+rVV10": -1.55, "RPBE": -1.11, "rev-vdW-DF2": -1.45, "HSE06": -1.38}], "agreement": {"margin": 0.03, "all methods": {"on_each_member's_sign": {"agree": 2, "disagree": 0}, "on_each_pair's_order": {"agree": 0, "disagree": 1}}, "RPBE against r²SCAN+rVV10": {"on_each_member's_sign": {"agree": 2, "disagree": 0}, "on_each_pair's_order": {"agree": 0, "disagree": 1}, "mean_difference": 0.265, "mean_absolute_difference_as_percent_of_the_mean_size": 17.4, "mean_absolute_difference_in_changes_between_members_as_percent_of_their_mean_size": 700.0}, "rev-vdW-DF2 against r²SCAN+rVV10": {"on_each_member's_sign": {"agree": 2, "disagree": 0}, "on_each_pair's_order": {"agree": 1, "disagree": 0}, "mean_difference": 0.095, "mean_absolute_difference_as_percent_of_the_mean_size": 6.2, "mean_absolute_difference_in_changes_between_members_as_percent_of_their_mean_size": 20.0}, "HSE06 against r²SCAN+rVV10": {"on_each_member's_sign": {"agree": 2, "disagree": 0}, "on_each_pair's_order": {"agree": 0, "disagree": 0, "too_close_to_tell": 1}, "mean_difference": 0.14, "mean_absolute_difference_as_percent_of_the_mean_size": 9.2, "mean_absolute_difference_in_changes_between_members_as_percent_of_their_mean_size": 120.0}}}, {"quantity": "the rise of the vacuum level over the slab's inside, in eV", "methods_and_checks": [{"for": ["F"], "about": "r²SCAN+rVV10, on the lowest structures that a search on learned potentials and DFT's relaxations found. A mean or a change counts from the starting surface. RPBE, rev-vdW-DF2 and HSE06 are single points on the r²SCAN+rVV10 structures and lattice, and of those only rev-vdW-DF2 has dispersion. The cell keeps the untreated lattice, so a modified layer can be strained. Energies have no zero-point, thermal or spin–orbit terms, and none is a barrier. These values haven't been checked against measurements."}, {"for": ["Cl"], "about": "r²SCAN+rVV10, on the lowest structures that a search on learned potentials and DFT's relaxations found. A mean or a change counts from the starting surface. RPBE, rev-vdW-DF2 and HSE06 are single points on the r²SCAN+rVV10 structures and lattice, and of those only rev-vdW-DF2 has dispersion. The cell keeps the untreated lattice, so a modified layer can be strained. Energies have no zero-point, thermal or spin–orbit terms, and none is a barrier. These values haven't been checked against measurements. A rebuilt layer's shift of levels depends on the structure that its search ended in, which all the methods share. In 76 such layers a second search moved it by a mean 22% (0.24 eV) in r²SCAN+rVV10, and by up to 2 eV, with a change of sign. It moved 78 plain overlayers' shifts by a mean 4%, and seven of those by 0.05 to 0.5 eV."}], "members": [{"member": "F", "r²SCAN+rVV10": 0.11, "RPBE": 0.11, "rev-vdW-DF2": 0.08, "HSE06": 0.16}, {"member": "Cl", "r²SCAN+rVV10": 1.33, "RPBE": 1.34, "rev-vdW-DF2": 1.28, "HSE06": 1.38}], "agreement": {"margin": 0.03, "all methods": {"on_each_member's_sign": {"agree": 2, "disagree": 0}, "on_each_pair's_order": {"agree": 1, "disagree": 0}}, "RPBE against r²SCAN+rVV10": {"on_each_member's_sign": {"agree": 2, "disagree": 0}, "on_each_pair's_order": {"agree": 1, "disagree": 0}, "mean_difference": 0.005, "mean_absolute_difference_as_percent_of_the_mean_size": 0.7, "mean_absolute_difference_in_changes_between_members_as_percent_of_their_mean_size": 0.8}, "rev-vdW-DF2 against r²SCAN+rVV10": {"on_each_member's_sign": {"agree": 2, "disagree": 0}, "on_each_pair's_order": {"agree": 1, "disagree": 0}, "mean_difference": -0.04, "mean_absolute_difference_as_percent_of_the_mean_size": 5.6, "mean_absolute_difference_in_changes_between_members_as_percent_of_their_mean_size": 1.6}, "HSE06 against r²SCAN+rVV10": {"on_each_member's_sign": {"agree": 2, "disagree": 0}, "on_each_pair's_order": {"agree": 1, "disagree": 0}, "mean_difference": 0.05, "mean_absolute_difference_as_percent_of_the_mean_size": 6.9, "mean_absolute_difference_in_changes_between_members_as_percent_of_their_mean_size": 0.0}}}, {"quantity": "the energy to take off GaX₃(g), in eV", "methods_and_checks": ["r²SCAN+rVV10. Each value is one local removal from the lowest structure that a search found, with ligands from within 5 Å. What stays behind was only relaxed, so a value is an upper bound, and can jump by several eV between members with the atom that was within reach and how well its hole heals. All the methods share those structures, so their agreement doesn't make such a jump a trend in etching. None has been checked against a measurement. RPBE, rev-vdW-DF2 and HSE06 are single points on the r²SCAN+rVV10 structures and lattice, and of those only rev-vdW-DF2 has dispersion. The cell keeps the untreated lattice, so a modified layer can be strained. Energies have no zero-point, thermal or spin–orbit terms, and none is a barrier."], "members": [{"member": "F", "note": "Bonds cut: 4 Ga–N and 3 Ga–F. It had none of its 3 ligands, and took 3 from other atoms. With the rest in its lowest known form it would be 7.50 eV in r²SCAN+rVV10.", "r²SCAN+rVV10": 7.72, "RPBE": 6.65, "rev-vdW-DF2": 7.25, "HSE06": 7.26}, {"member": "Cl", "note": "Bonds cut: 4 Ga–N. It had 1 of its 3 ligands, and took 2 from other atoms.", "r²SCAN+rVV10": 3.85, "RPBE": 1.69, "rev-vdW-DF2": 3.4, "HSE06": 2.9}], "agreement": {"margin": 0.03, "all methods": {"on_each_member's_sign": {"agree": 2, "disagree": 0}, "on_each_pair's_order": {"agree": 1, "disagree": 0}}, "RPBE against r²SCAN+rVV10": {"on_each_member's_sign": {"agree": 2, "disagree": 0}, "on_each_pair's_order": {"agree": 1, "disagree": 0}, "mean_difference": -1.61, "mean_absolute_difference_as_percent_of_the_mean_size": 27.9, "mean_absolute_difference_in_changes_between_members_as_percent_of_their_mean_size": 28.2}, "rev-vdW-DF2 against r²SCAN+rVV10": {"on_each_member's_sign": {"agree": 2, "disagree": 0}, "on_each_pair's_order": {"agree": 1, "disagree": 0}, "mean_difference": -0.46, "mean_absolute_difference_as_percent_of_the_mean_size": 8.0, "mean_absolute_difference_in_changes_between_members_as_percent_of_their_mean_size": 0.5}, "HSE06 against r²SCAN+rVV10": {"on_each_member's_sign": {"agree": 2, "disagree": 0}, "on_each_pair's_order": {"agree": 1, "disagree": 0}, "mean_difference": -0.705, "mean_absolute_difference_as_percent_of_the_mean_size": 12.2, "mean_absolute_difference_in_changes_between_members_as_percent_of_their_mean_size": 12.7}}}, {"quantity": "the energy to take off NH₃(g), in eV", "methods_and_checks": ["r²SCAN+rVV10. Each value is one local removal from the lowest structure that a search found, with ligands from within 5 Å. What stays behind was only relaxed, so a value is an upper bound, and can jump by several eV between members with the atom that was within reach and how well its hole heals. All the methods share those structures, so their agreement doesn't make such a jump a trend in etching. None has been checked against a measurement. RPBE, rev-vdW-DF2 and HSE06 are single points on the r²SCAN+rVV10 structures and lattice, and of those only rev-vdW-DF2 has dispersion. The cell keeps the untreated lattice, so a modified layer can be strained. Energies have no zero-point, thermal or spin–orbit terms, and none is a barrier."], "members": [{"member": "F", "note": "Bonds cut: none. It had 3 of its 3 ligands already.", "r²SCAN+rVV10": 0.42, "RPBE": 0.03, "rev-vdW-DF2": 0.36, "HSE06": 0.21}, {"member": "Cl", "note": "Bonds cut: 1 Ga–N and 1 N–H. It had 2 of its 3 ligands, and took 1 from other atoms. With the rest in its lowest known form it would be 0.57 eV in r²SCAN+rVV10.", "r²SCAN+rVV10": 0.76, "RPBE": 0.22, "rev-vdW-DF2": 0.7, "HSE06": 0.58}], "agreement": {"margin": 0.03, "all methods": {"on_each_member's_sign": {"agree": 1, "disagree": 0, "too_close_to_tell": 1}, "on_each_pair's_order": {"agree": 1, "disagree": 0}}, "RPBE against r²SCAN+rVV10": {"on_each_member's_sign": {"agree": 1, "disagree": 0, "too_close_to_tell": 1}, "on_each_pair's_order": {"agree": 1, "disagree": 0}, "mean_difference": -0.465, "mean_absolute_difference_as_percent_of_the_mean_size": 78.8, "mean_absolute_difference_in_changes_between_members_as_percent_of_their_mean_size": 44.1}, "rev-vdW-DF2 against r²SCAN+rVV10": {"on_each_member's_sign": {"agree": 2, "disagree": 0}, "on_each_pair's_order": {"agree": 1, "disagree": 0}, "mean_difference": -0.06, "mean_absolute_difference_as_percent_of_the_mean_size": 10.2, "mean_absolute_difference_in_changes_between_members_as_percent_of_their_mean_size": 0.0}, "HSE06 against r²SCAN+rVV10": {"on_each_member's_sign": {"agree": 2, "disagree": 0}, "on_each_pair's_order": {"agree": 1, "disagree": 0}, "mean_difference": -0.195, "mean_absolute_difference_as_percent_of_the_mean_size": 33.1, "mean_absolute_difference_in_changes_between_members_as_percent_of_their_mean_size": 8.8}}}]}